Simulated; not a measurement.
{"formula": "NaScAt4", "space_group": "P2/m", "property": "band gap", "method": {"name": "HSE06, without phonons or spin–orbit coupling, but for the values that name the coupling", "program": "dft", "known_error": "We have no test against measurement on compounds of Po or At, and in our tests on 56 of Tl, Pb or Bi, HSE06 without spin–orbit coupling missed the measured gap by 0.5 eV on average, and was usually too wide."}, "notes": ["The change that spin–orbit coupling makes to the gap is from HSE06 made self-consistent with it.", "The gap with the coupling is the one to compare with measurement.", "In our tests on 16 gaps under 4 eV, HSE06 with the coupling was 0.2 eV narrower than measured on average, and it can be 1 eV narrower in an ionic crystal.", "The remaining notes are on the crystal's structure and ground state.", "Nearly all the compounds of At from which the hull is built are copies of like elements' compounds, so a missing competing phase is likelier than usual.", "Spin–orbit coupling, left out unless a result names it, is strong in At. In our r²SCAN tests it raised four astatides' formation energies by 0.2 eV per At atom, lowered KAtF₄'s by as much, and narrowed the astatides' gaps by up to 0.9 eV."], "values": {"band_gap_eV": 2.14, "gap_type": "direct", "valence_top_at": "Γ", "conduction_bottom_at": "Γ", "least_direct_gap_eV": 2.14, "band_gap_with_spin_orbit_eV": 1.28, "least_direct_gap_with_spin_orbit_eV": 1.28}, "structure": {"cell": {"a": 7.007, "b": 4.321, "c": 7.796, "beta": 88.76}, "sites": [["Na", "1a", 0, 0, 0], ["Sc", "1f", 0, 0.5, 0.5], ["At", "2m", 0.2503, 0, 0.65], ["At", "2n", 0.2577, 0.5, 0.1939]], "relaxed_in": "r²SCAN+rVV10", "starting_structure": "a guess, made by putting other elements into a known structure and scaling its cell"}, "ground_state": {"method": "r²SCAN+rVV10", "program": "dft", "energy_above_hull_meV_per_atom": 27, "band_gap_eV": 1.5, "band_gap_with_spin_orbit_eV": 0.74, "magnetic_order": "none"}, "run_times": {"this_property": ["HSE06 single point with band energies (6 atoms, 48 k-points, bands at 6 k-points): 40 s on 16 vCPUs (Intel Xeon).", "HSE06 single point (6 atoms, 18 k-points): 11 s on 16 vCPUs (Intel Xeon).", "HSE06+SOC single point (6 atoms, 18 k-points): 2.3 min on 16 vCPUs (Intel Xeon).", "Together these used 50 vCPU-minutes."]}}